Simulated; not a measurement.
{"material": "R-3 ZnPdF₆(01-12) on Fm-3m K₂Se(111)", "family": "junctions of semiconductors and insulators", "design": {"substrate": "K2Se", "film": "ZnPdF6", "fit": 1}, "method": "One abrupt interface between two stoichiometric slabs in vacuum, at 0 K, with the film strained to the substrate. Indices are on the axes of each space group's standard setting. Each crystal was relaxed beforehand in r²SCAN+rVV10 in VASP. The learned potential PET-MAD ranked its faces and endings, and with D3 chose the arrangement, and but for magnetic metals and some other magnets set the film's thinning and inner displacements and each slab's far face, which DFT holds as they are. r²SCAN+rVV10 in our DFT code (PAW, 480 eV, dipole correction) relaxed up to 6 Å on each side of the interface, and the same atoms of each slab alone, for up to three pairs of endings. The values are those of the pair with the highest work of separation less the cost of its two cuts, which is the potential's less what the bare slabs gain in DFT. Band edges are those of the unstrained bulk crystals in HSE06, plus any spin–orbit shift from r²SCAN in VASP, lined up by the atoms' potentials in each slab's middle, and followed to the interface along any field there.", "check_against_measurements": {"summary": "The valence offsets were compared with published measurements on 103 pairs, whatever face was measured, and the conduction offsets on 40, many of them derived from measured gaps. They were 0.91 and 0.93 eV off (root mean square). Half of the valence offsets were within 0.38 eV, but 19 missed by over 1 eV, and the worst by 3.9 eV. Sorted afterwards, those with a face that is said to be made neutral by a partly filled plane, or with a warning of a field, did no better than predicting no change, and those with a gap of over 6 eV were about 1.2 eV off. The work and the dipole are unchecked. About a fifth of the library was added after this comparison: most of its magnets, ordered alloys and semimetals, every crystal of over 24 atoms, and those with Pr, Nd or a noble gas.", "properties": {"valence offset": {"bar": "missed, with a mean error in a change of 0.92 eV, against a bar of 0.35 and 1.76 for predicting no change", "least_change_taken_as_resolved": "0.95 eV"}, "conduction offset": {"bar": "missed, with a mean error in a change of 0.70 eV, against a bar of 0.35 and 1.42 for predicting no change", "least_change_taken_as_resolved": "0.95 eV"}}}, "known_limit": "Our DFT code often warns that a k-mesh, which is shifted off Γ, lacks the crystal's symmetry. For 107 bulk crystals with that warning, the HSE06 gaps were within 0.1 eV of VASP's. Its effect on the slabs is untested.", "warnings": ["Nothing tests how far the two crystals would react in time, or whether this interface could be grown. Other faces, endings or oxygen contents can give very different values."], "caution": "Some of these results are doubtful; see the notes after them.", "substrate": {"formula": "K2Se", "space_group": "Fm-3m", "lattice_lengths_A": [7.636, 7.636, 7.636], "face": "(111)", "cells_in_the_ending": 1, "outer_planes_before_relaxing": "K, Se at 1.1 Å, K at 2.2 Å", "on_the_relaxed_bare_face": "each element's outermost atom lies at a depth of 0.0 Å for K and 1.1 Å for Se", "hse06_gap_eV": 2.96, "r2scan_rvv10_gap_without_spin_orbit_coupling_eV": 2.48, "spin_orbit_coupling_included": true, "bare_ionisation_energy_eV": 3.84, "bare_electron_affinity_eV": 0.88}, "film": {"formula": "ZnPdF6", "space_group": "R-3", "lattice_lengths_A": [4.864, 4.864, 13.649], "face": "(01-12)", "cells_in_the_ending": 1, "outer_planes_before_relaxing": "F, F₂ at 1.2 Å, ZnPd at 1.7 Å, F₂ at 2.3 Å (the cut goes through a plane of F₂, and leaves it partly filled, with F)", "on_the_relaxed_bare_face": "each element's outermost atom lies at a depth of 0.0 Å for F, 1.7 Å for Pd and 1.9 Å for Zn", "note": "The lattice lengths are the unstrained crystal's, and the bare levels the strained film's.", "hse06_gap_eV": 3.9, "r2scan_rvv10_gap_without_spin_orbit_coupling_eV": 2.19, "spin_orbit_coupling_included": true, "bare_ionisation_energy_eV": 11.04, "bare_electron_affinity_eV": 7.14}, "fit": "2 cells of ZnPdF₆(01-12) on 2 of K₂Se(111), with [01-1-1] along [10-1], in 50.5 Å² and 126 atoms; the film is strained by +1.0% and −3.9% in the plane and +0.7% along its normal", "values": {"valence_offset_eV": -1.07, "conduction_offset_eV": -0.13, "work_of_separation_J_per_m2": 2.83, "shortest_distance_across_A": 2.46, "interface_dipole_eV": 6.13, "alignment": "between types I and II, as the two conduction edges are nearly level"}, "standard_errors": {}, "definitions": {"valence_offset_eV": "The film's valence edge less the substrate's.", "conduction_offset_eV": "The film's conduction edge less the substrate's.", "work_of_separation_J_per_m2": "The energy to part the interface into two relaxed slabs, with the film still strained.", "shortest_distance_across_A": "The shortest distance between an atom of the substrate and one of the film.", "interface_dipole_eV": "How far joining raises the film's levels against the substrate's, from where a common vacuum level puts them."}, "search": ["the learned potential PET-MAD, with D3's dispersion, relaxed 32 placings, and has a work of separation of 1.33 J/m² for this one", "K₂Se ends, before relaxing and in one cell of its face, in K, Se at 1.1 Å, K at 2.2 Å", "ZnPdF₆ ends, before relaxing and in one cell of its face, in F, F₂ at 1.2 Å, ZnPd at 1.7 Å, F₂ at 2.3 Å (the cut goes through a plane of F₂, and leaves it partly filled, with F)"], "other_endings": [], "bonding": "shortest distance across 2.46 Å (F–K, the film's atom first); contacts within 1.17 times their covalent radii and 0.7 Å of both atoms' shortest: F–K 39.6 per nm² at 2.46–2.79 Å, Pd–K 4.0 per nm² at 2.97–3.06 Å", "structure": {"cell_A": [[5.4, 0.0, 0.0], [0.0, 9.352, 0.0], [0.0, 0.0, 57.6]], "symbols": "K Se K K Se K K Se K K Se K K Se K K Se K K Se K K Se K K Se K K Se K F F F Zn Pd F F F F F F Zn Pd F F F F F F Zn Pd F F F F F F Zn Pd F F F F F F Zn Pd F F F F F F Zn Pd F F F F F F Zn Pd F F F F F F Zn Pd F F F F F F Zn Pd F F F F F F Zn Pd F F F F F F Zn Pd F F F F F F Zn Pd F F F", "substrate_atoms": 30, "positions_from_the_learned_potential_A": [[2.7, 1.56, 7.14], [0.0, 3.12, 8.21], [0.01, 0.01, 9.34], [0.0, 3.12, 11.53], [5.4, 0.0, 12.63], [2.7, 1.56, 13.74], [5.4, 0.0, 15.94], [2.7, 1.56, 17.04], [0.0, 3.12, 18.14], [2.7, 1.56, 20.35], [0.0, 3.12, 21.45], [5.39, 9.24, 22.78], [0.07, 3.12, 24.91], [5.33, 0.12, 26.01], [2.51, 1.57, 27.76], [5.4, 6.24, 7.14], [2.7, 7.8, 8.21], [2.71, 4.68, 9.34], [2.7, 7.79, 11.53], [2.7, 4.68, 12.63], [5.4, 6.23, 13.74], [2.7, 4.68, 15.94], [0.0, 6.23, 17.04], [2.7, 7.79, 18.14], [0.0, 6.23, 20.35], [2.7, 7.79, 21.45], [2.72, 4.75, 22.63], [2.65, 7.82, 25.9], [2.79, 4.64, 25.8], [0.08, 5.92, 27.67], [1.98, 5.2, 50.46], [2.8, 2.77, 49.35], [0.11, 2.05, 49.36], [4.44, 3.5, 48.57], [1.77, 5.93, 48.77], [3.45, 5.16, 48.2], [0.74, 4.41, 48.2], [1.53, 2.01, 46.96], [4.23, 2.78, 46.77], [4.97, 5.12, 45.67], [2.32, 4.34, 45.64], [1.29, 5.95, 45.1], [3.99, 3.59, 45.05], [0.26, 2.86, 44.48], [3.02, 2.06, 44.47], [3.74, 4.35, 43.31], [1.07, 5.19, 43.2], [1.79, 2.8, 42.04], [4.55, 2.0, 42.02], [3.52, 3.6, 41.45], [0.82, 5.94, 41.45], [2.5, 5.2, 40.87], [5.26, 4.39, 40.86], [0.58, 2.01, 39.7], [3.3, 2.85, 39.59], [4.03, 5.14, 38.43], [1.39, 4.34, 38.41], [0.36, 5.94, 37.84], [3.06, 3.6, 37.84], [4.73, 2.86, 37.26], [2.09, 2.06, 37.25], [2.81, 4.35, 36.09], [0.14, 5.19, 35.98], [0.86, 2.8, 34.82], [3.62, 2.0, 34.81], [2.59, 3.6, 34.24], [5.3, 5.94, 34.26], [1.56, 5.19, 33.62], [4.28, 4.45, 33.54], [4.99, 2.05, 32.5], [2.25, 2.75, 32.32], [2.86, 4.99, 31.13], [0.19, 4.16, 31.03], [4.58, 5.85, 31.04], [1.92, 3.43, 30.53], [3.62, 2.64, 29.95], [0.91, 1.89, 29.89], [1.7, 4.04, 28.7], [1.98, 0.52, 50.46], [2.8, 7.45, 49.35], [0.11, 6.73, 49.36], [4.44, 8.18, 48.57], [1.77, 1.25, 48.77], [3.45, 0.48, 48.2], [0.74, 9.09, 48.2], [1.53, 6.69, 46.96], [4.23, 7.45, 46.77], [4.97, 0.44, 45.67], [2.32, 9.01, 45.64], [1.29, 1.28, 45.1], [3.99, 8.27, 45.05], [0.26, 7.54, 44.48], [3.02, 6.73, 44.47], [3.74, 9.02, 43.31], [1.07, 0.51, 43.2], [1.79, 7.48, 42.04], [4.55, 6.68, 42.02], [3.52, 8.28, 41.45], [0.82, 1.26, 41.45], [2.5, 0.52, 40.87], [5.26, 9.07, 40.86], [0.58, 6.69, 39.7], [3.3, 7.53, 39.59], [4.03, 0.47, 38.43], [1.39, 9.02, 38.41], [0.36, 1.26, 37.84], [3.06, 8.27, 37.84], [4.73, 7.54, 37.26], [2.09, 6.73, 37.25], [2.81, 9.02, 36.09], [0.14, 0.51, 35.98], [0.86, 7.48, 34.82], [3.62, 6.68, 34.81], [2.59, 8.27, 34.23], [5.29, 1.26, 34.24], [1.53, 0.46, 33.59], [4.26, 9.12, 33.54], [5.12, 6.82, 32.54], [2.51, 7.58, 32.09], [3.14, 0.2, 30.26], [0.39, 8.86, 30.84], [4.72, 1.15, 30.87], [2.01, 7.96, 30.25], [3.63, 6.99, 29.65], [0.85, 6.42, 30.05], [1.58, 8.34, 28.38]], "relaxed_positions_A": [[2.7, 1.56, 7.14], [0.0, 3.12, 8.21], [0.01, 0.01, 9.34], [0.0, 3.12, 11.53], [5.4, 0.0, 12.63], [2.7, 1.56, 13.74], [5.4, 0.0, 15.94], [2.7, 1.56, 17.04], [0.0, 3.12, 18.14], [2.7, 1.56, 20.35], [0.0, 3.12, 21.45], [6.11, 9.42, 23.59], [1.92, 2.2, 25.95], [3.52, -1.66, 23.69], [4.23, 0.25, 27.7], [5.4, 6.24, 7.14], [2.7, 7.8, 8.21], [2.71, 4.68, 9.34], [2.7, 7.79, 11.53], [2.7, 4.68, 12.63], [5.4, 6.23, 13.74], [2.7, 4.68, 15.94], [0.0, 6.23, 17.04], [2.7, 7.79, 18.14], [0.0, 6.23, 20.35], [2.7, 7.79, 21.45], [2.05, 4.91, 23.53], [1.54, 6.88, 26.83], [4.67, 3.01, 23.72], [-0.78, 4.44, 27.5], [2.28, 5.31, 49.76], [3.11, 2.88, 48.65], [0.42, 2.16, 48.66], [4.75, 3.61, 47.87], [2.07, 6.04, 48.07], [3.75, 5.27, 47.5], [1.05, 4.52, 47.5], [1.83, 2.12, 46.26], [4.54, 2.89, 46.07], [5.27, 5.23, 44.97], [2.62, 4.45, 44.94], [1.6, 6.06, 44.4], [4.29, 3.7, 44.35], [0.56, 2.97, 43.78], [3.32, 2.17, 43.77], [4.05, 4.46, 42.61], [1.37, 5.3, 42.5], [2.1, 2.91, 41.34], [4.85, 2.11, 41.32], [3.83, 3.71, 40.75], [1.13, 6.05, 40.75], [2.8, 5.31, 40.17], [5.56, 4.51, 40.16], [0.88, 2.12, 39.0], [3.61, 2.96, 38.89], [4.33, 5.25, 37.73], [1.69, 4.45, 37.72], [0.66, 6.05, 37.14], [3.36, 3.71, 37.14], [5.03, 2.97, 36.56], [2.39, 2.17, 36.55], [3.12, 4.46, 35.39], [0.44, 5.3, 35.28], [1.17, 2.91, 34.12], [3.92, 2.11, 34.11], [2.89, 3.73, 33.52], [5.59, 6.05, 33.52], [1.85, 5.31, 32.91], [4.62, 4.53, 32.9], [5.33, 2.11, 31.79], [2.71, 2.99, 31.74], [3.58, 5.05, 29.84], [1.02, 5.27, 28.96], [3.82, 6.89, 30.38], [2.2, 3.78, 29.1], [3.61, 2.35, 29.04], [0.91, 2.6, 28.15], [2.4, 4.66, 25.99], [2.28, 0.63, 49.76], [3.11, 7.56, 48.65], [0.42, 6.84, 48.66], [4.75, 8.29, 47.87], [2.07, 1.37, 48.07], [3.75, 0.59, 47.5], [1.05, 9.2, 47.5], [1.83, 6.8, 46.26], [4.54, 7.56, 46.07], [5.27, 0.55, 44.97], [2.62, 9.12, 44.94], [1.6, 1.39, 44.4], [4.29, 8.38, 44.35], [0.56, 7.65, 43.78], [3.32, 6.84, 43.77], [4.05, 9.14, 42.61], [1.37, 0.62, 42.5], [2.1, 7.59, 41.34], [4.85, 6.79, 41.32], [3.83, 8.39, 40.75], [1.13, 1.37, 40.75], [2.8, 0.63, 40.17], [5.56, 9.18, 40.16], [0.88, 6.8, 39.0], [3.61, 7.64, 38.89], [4.33, 0.58, 37.73], [1.69, 9.13, 37.72], [0.66, 1.37, 37.14], [3.36, 8.39, 37.14], [5.03, 7.65, 36.56], [2.39, 6.84, 36.55], [3.12, 9.14, 35.39], [0.44, 0.62, 35.28], [1.17, 7.59, 34.12], [3.92, 6.79, 34.11], [2.88, 8.35, 33.53], [5.6, 1.39, 33.55], [1.88, 0.63, 32.99], [4.59, 9.23, 32.92], [5.36, 6.78, 31.72], [2.72, 7.67, 31.7], [1.97, 0.71, 30.35], [-0.8, 9.32, 30.26], [3.62, 1.56, 30.93], [0.93, 8.58, 29.67], [2.6, 7.79, 28.93], [-0.32, 7.28, 28.78], [0.81, 9.27, 26.1]], "largest_force_eV_per_A": 0.041}, "notes_on_the_results": {"warnings": ["ZnPdF₆'s bare levels, and so the dipole, are those of its partly filled plane, and may be far from a real surface's. So may the line-up, where the crystals hardly bond.", "The joined cell has rearranged, moving an atom of Se in K₂Se by 3.3 Å and an atom of F in ZnPdF₆ by 2.5 Å, and another search could end elsewhere.", "The crystals have begun to react or mix, and the values include that. These atoms have lost at least half of their shortest bonds to their own crystal, and are bonded to the other: 4 K of K₂Se (from Se to F), 2 F of ZnPdF₆ (from Zn to K) and 2 F of ZnPdF₆ (from Pd to K)."]}, "run_times": ["structure search with the learned potential PET-MAD and D3 (126 atoms): 416 s on 16 vCPUs (AMD EPYC).", "r²SCAN+rVV10 potentials and edges of a bulk crystal in our DFT code, 2 runs (3 to 8 atoms): 5 to 8 s each on 16 vCPUs (AMD EPYC).", "HSE06 band edges of a bulk crystal in our DFT code, 2 runs (3 to 8 atoms): 11 to 15 s each on 16 vCPUs (AMD EPYC).", "r²SCAN+rVV10 relaxation of a slab in our DFT code, 5 runs (30 to 126 atoms): 54 to 3,602 s each on 16 vCPUs (Intel Xeon).", "r²SCAN+rVV10 single point of a slab in our DFT code, 3 runs (30 to 126 atoms): 21 to 171 s each on 16 vCPUs (AMD EPYC, Intel Xeon)."]}